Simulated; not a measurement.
{"series": "Adsorption of H2Se on monoclinic HfO₂(-111)", "what_changes": "how the surface is ended", "about": "These values are gathered from the members' own records, and the series may have further members that aren't given here. A pair of members is compared in the methods that have both. The methods disagree on it if two put it in opposite orders, each by more than any stated margin, and it's otherwise too close to tell if one is within that margin. Signs are counted likewise. A percentage is null where the mean size is within the margin. Agreement between methods doesn't show that they're right.", "quantities": [{"quantity": "adsorption energy, in eV", "methods_and_checks": ["Plane-wave PAW DFT, with one adsorbate in a periodic slab's cell. A learned potential proposed the poses, r²SCAN+rVV10 relaxed the best, and the other functionals took its lowest structure, which they relaxed again on metals and left as it was elsewhere, so another form may be lower in them. Each value is for the lowest structure found in which the adsorbate stays whole, counted from the clean slab and the free adsorbate, and is negative for binding. A member that reacted in every start, or in effect in its lowest structure, is missing. Reactions weren't searched for and no barrier was calculated, so a member with no remark on a lower product may be only metastable too. Members can also differ in their cell, as each one's coverage shows, and unlike surfaces in their slab's thickness and in how fully they're ended."], "members": [{"member": "bare monoclinic HfO₂(-111)", "note": "0.8 per nm²; Se bonded to the surface's Hf at 3.08 Å; the search also met a lower product of a reaction, at -1.97 eV in r²SCAN+rVV10; its class is unchecked against measurements", "r²SCAN+rVV10": -0.7, "rev-vdW-DF2": -0.59, "RPBE-D3": -0.53, "HSE06-D3": -0.76, "ωB97M-V": -0.67}, {"member": "fluorinated monoclinic HfO₂(-111), with 18.3 F per nm²", "note": "0.8 per nm²; Se bonded to the surface's Hf at 3.09 Å, with 1 Hf–F bond of the slab opened; counted from a metastable form of the clean slab; its class is unchecked against measurements", "r²SCAN+rVV10": -0.63, "rev-vdW-DF2": -0.5, "RPBE-D3": -0.38, "HSE06-D3": -0.73, "ωB97M-V": -0.6}, {"member": "hydroxylated monoclinic HfO₂(-111), with 2.3 terminal OH and 2.3 bridging OH per nm²", "note": "0.8 per nm²; Se bonded to the surface's Hf at 3.03 Å; the search also met a lower product of a reaction, at -1.17 eV in r²SCAN+rVV10; its class is unchecked against measurements", "r²SCAN+rVV10": -0.74, "rev-vdW-DF2": -0.63, "RPBE-D3": -0.61, "HSE06-D3": -0.82, "ωB97M-V": -0.75}], "agreement": {"margin": 0.05, "all methods": {"on_each_member's_sign": {"agree": 3, "disagree": 0}, "on_each_pair's_order": {"agree": 1, "disagree": 0, "too_close_to_tell": 2}}, "rev-vdW-DF2 against r²SCAN+rVV10": {"on_each_member's_sign": {"agree": 3, "disagree": 0}, "on_each_pair's_order": {"agree": 2, "disagree": 0, "too_close_to_tell": 1}, "mean_difference": 0.117, "mean_absolute_difference_as_percent_of_the_mean_size": 16.9, "mean_absolute_difference_in_changes_between_members_as_percent_of_their_mean_size": 18.2}, "RPBE-D3 against r²SCAN+rVV10": {"on_each_member's_sign": {"agree": 3, "disagree": 0}, "on_each_pair's_order": {"agree": 2, "disagree": 0, "too_close_to_tell": 1}, "mean_difference": 0.183, "mean_absolute_difference_as_percent_of_the_mean_size": 26.6, "mean_absolute_difference_in_changes_between_members_as_percent_of_their_mean_size": 109.1}, "HSE06-D3 against r²SCAN+rVV10": {"on_each_member's_sign": {"agree": 3, "disagree": 0}, "on_each_pair's_order": {"agree": 1, "disagree": 0, "too_close_to_tell": 2}, "mean_difference": -0.08, "mean_absolute_difference_as_percent_of_the_mean_size": 11.6, "mean_absolute_difference_in_changes_between_members_as_percent_of_their_mean_size": 36.4}, "ωB97M-V against r²SCAN+rVV10": {"on_each_member's_sign": {"agree": 3, "disagree": 0}, "on_each_pair's_order": {"agree": 2, "disagree": 0, "too_close_to_tell": 1}, "mean_difference": 0.0167, "mean_absolute_difference_as_percent_of_the_mean_size": 3.4, "mean_absolute_difference_in_changes_between_members_as_percent_of_their_mean_size": 36.4}}}]}